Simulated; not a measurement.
{"material": "P6₃/mmc MnSb(10-11) on I4/mmm Nd₂O₂Te(101)", "family": "metals on semiconductors and insulators", "design": {"substrate": "Nd2O2Te", "film": "MnSb", "fit": 1}, "method": "One abrupt interface between two stoichiometric slabs in vacuum, at 0 K, with the film strained to the substrate. Indices are on the axes of each space group's standard setting. Each crystal was relaxed beforehand in r²SCAN+rVV10 in VASP. The learned potential PET-MAD ranked its faces and endings, and with D3 chose the arrangement, and but for magnetic metals and some other magnets set the film's thinning and inner displacements and each slab's far face, which DFT holds as they are. r²SCAN+rVV10 in our DFT code (PAW, 480 eV, dipole correction) relaxed up to 6 Å on each side of the interface, and the same atoms of each slab alone, for up to three pairs of endings. The values are those of the pair with the highest work of separation less the cost of its two cuts, which is the potential's less what the bare slabs gain in DFT. Band edges are those of the unstrained bulk crystals in HSE06, plus any spin–orbit shift from r²SCAN in VASP, lined up by the atoms' potentials in each slab's middle, and followed to the interface along any field there.", "check_against_measurements": {"summary": "The barriers were compared with published measurements on 249 pairs, whatever face was measured and with a pair's two barriers related by its measured gap, and were 0.45 eV off for electrons and 0.53 for holes (root mean square), with the largest misses on wide gaps. Their differences between two substrates under one metal beat predicting none, though for electrons only narrowly without the gaps of over 5 eV, but those between two metals on one substrate didn't: they were 0.44 eV off against 0.38, though 70% of those measured at 0.2 eV or more had the right sign. The works were compared with those of 62 pairs, mostly from liquid drops on ceramics or glass and then raised by 28% (the median by which the solid metals' calculated surface energies exceed their liquids' measured surface tensions), and were 0.76 J/m² too high on average, most of all on nitrides, SiC and diamond, and their differences were worse than predicting none (1.04 against 0.54 J/m²). The dipole is unchecked. Where two metals' barriers were calculated to differ by 0.65 eV or more, the measured difference was typically a third of that, so a ranking of metals is the calculation's, and may not hold in real contacts. The 25 electron barriers that were calculated at 0.6 eV or less, with 1.5 eV or more for holes, were 0.5 eV too low on average. About a fifth of the library was added after this comparison: most of its magnets, ordered alloys and semimetals, every crystal of over 24 atoms, and those with Pr, Nd or a noble gas. Eleven electron barriers with those metals, seven of them Cr's, were then 0.77 eV off, or 0.43 without Cr on BN, which was 2.2 eV too low. Three more were stopped unfinished.", "properties": {"electron barrier": {"bar": "missed, with an error in a change of substrate of 0.63 eV, against a bar of 0.40 and 1.31 for predicting no change", "least_change_taken_as_resolved": "0.65 eV"}, "hole barrier": {"bar": "missed, with an error in a change of substrate of 0.80 eV, against a bar of 0.40 and 1.71 for predicting no change", "least_change_taken_as_resolved": "0.8 eV"}}, "failed": {"a barrier's change between two metals on one substrate": "an error of 0.44 eV, against a bar of 0.40 and 0.38 for predicting no change", "work of separation": "an error in a change of 1.04 J/m², against a bar of 0.45 and 0.54 for predicting no change"}}, "known_limit": "Against measurements of liquid metals on crystals with a gap, this method's works of separation did worse than predicting no change. They are those of ideal, clean faces, and can be many times the measured ones, above all on diamond, SiC and nitrides.", "warnings": ["r²SCAN often makes a magnetic metal's moments too large, as it may MnSb's.", "The 4f electrons of Nd are held in the core, as for a trivalent atom, by pslibrary's PAW files with an added f projector that was set by agreement with VASP.", "In real Nd₂O₂Te, 4f levels can lie inside this gap, which may then be narrower, and neither code has them.", "Nothing tests how far the two crystals would react in time, or whether this interface could be grown. Other faces, endings or oxygen contents can give very different values."], "substrate": {"formula": "Nd2O2Te", "space_group": "I4/mmm", "lattice_lengths_A": [4.046, 4.046, 12.863], "face": "(101)", "cells_in_the_ending": 1, "outer_planes_before_relaxing": "Nd, O at 0.3 Å, Te at 1.3 Å, O at 2.3 Å", "on_the_relaxed_bare_face": "each element's outermost atom lies at a depth of 0.0 Å for Nd, 0.0 Å for O and 1.1 Å for Te", "hse06_gap_eV": 2.17, "r2scan_rvv10_gap_without_spin_orbit_coupling_eV": 1.97, "spin_orbit_coupling_included": true, "bare_ionisation_energy_eV": 3.17, "bare_electron_affinity_eV": 0.99}, "film": {"formula": "MnSb", "space_group": "P6_3/mmc", "lattice_lengths_A": [4.125, 4.125, 5.763], "face": "(10-11)", "cells_in_the_ending": 1, "outer_planes_before_relaxing": "Mn, MnSb at 1.4 Å, Sb at 1.8 Å", "on_the_relaxed_bare_face": "each element's outermost atom lies at a depth of 0.0 Å for Mn and 0.9 Å for Sb", "note": "The lattice lengths are the unstrained crystal's, and the bare levels the strained film's.", "bare_work_function_eV": 3.48}, "fit": "1 cell of MnSb(10-11) on 1 of Nd₂O₂Te(101), with [1-210] along [010], in 27.3 Å² and 41 atoms; the film is strained by −0.6% and −1.9% in the plane and +1.4% along its normal", "values": {"electron_barrier_eV": 0.54, "hole_barrier_eV": 1.64, "work_of_separation_J_per_m2": 1.73, "shortest_distance_across_A": 2.0, "interface_dipole_eV": 1.95}, "standard_errors": {}, "definitions": {"electron_barrier_eV": "The substrate's conduction edge less the Fermi level.", "hole_barrier_eV": "The Fermi level less the substrate's valence edge.", "work_of_separation_J_per_m2": "The energy to part the interface into two relaxed slabs, with the film still strained.", "shortest_distance_across_A": "The shortest distance between an atom of the substrate and one of the film.", "interface_dipole_eV": "How far joining raises the film's levels against the substrate's, from where a common vacuum level puts them."}, "search": ["the learned potential PET-MAD, with D3's dispersion, relaxed 32 placings of 2 pairs of endings, and has a work of separation of 2.51 J/m² for this one", "Nd₂O₂Te ends, before relaxing and in one cell of its face, in Nd, O at 0.3 Å, Te at 1.3 Å, O at 2.3 Å", "MnSb ends, before relaxing and in one cell of its face, in Mn, MnSb at 1.4 Å, Sb at 1.8 Å", "the potential has no spin, and was given La in place of Nd and V in place of Mn", "in the search, magnetic MnSb kept its bulk's structure throughout"], "other_endings": ["in the same DFT with MnSb ending in MnSb, Sb at 0.5 Å, Mn at 1.8 Å, which ranks 0.80 J/m² behind: electron barrier 1.44 eV, hole barrier 0.73 eV, dipole +2.24 eV and work of separation 0.99 J/m², with a bare work function of 4.68 eV for MnSb and Mn–O nearest across (its joined cell's furthest atom, of Mn, moved 1.08 Å)"], "bonding": "shortest distance across 2.00 Å (Mn–O, the film's atom first); contacts within 1.17 times their covalent radii and 0.7 Å of both atoms' shortest: Mn–O 3.7 per nm² at 2.00 Å, Sb–Nd 7.3 per nm² at 3.22–3.42 Å, Mn–Nd 7.3 per nm² at 3.64–3.66 Å", "magnetism": ["bulk MnSb is ferromagnetic, with 3.8 µB on Mn and 3.7 µB for each formula unit, which came lowest from 6 collinear starts in VASP's r²SCAN before it was relaxed, by 80 meV for each magnetic atom; longer and non-collinear orders weren't tried, and the real crystal's may differ", "in our DFT code's spheres, which differ from VASP's, its magnetic atoms nearest the interface have 3.8 µB on Mn, against 4.2 µB on Mn at the bare face; inside the slab they have 3.7 µB on Mn", "with spins started as in the bulk, the joined cell has 30.3 µB, and its parts 29.9"], "moments_of_the_structures_atoms_bohr_magnetons": [0.0, -0.0, -0.0, -0.0, 0.0, 0.0, 0.0, 0.0, 0.0, 0.0, 0.0, 0.0, 0.0, 0.0, 0.0, 0.0, 0.0, 0.0, 0.0, 0.01, 0.0, 0.0, 0.04, 0.06, 0.01, -0.22, 3.95, -0.22, 3.78, -0.19, 3.73, -0.17, 3.73, -0.17, 3.86, -0.14, 3.79, -0.1, 3.93, -0.13, 3.78], "structure": {"cell_A": [[4.046, 0.0, 0.0], [-2.023, 6.742, 0.0], [0.0, 0.0, 44.8]], "symbols": "Nd O Te O Nd Nd O Te O Nd Nd O Te O Nd Nd O Te O Nd Nd O Te O Nd Sb Mn Sb Mn Sb Mn Sb Mn Sb Mn Sb Mn Sb Mn Sb Mn", "substrate_atoms": 25, "positions_from_the_learned_potential_A": [[0.0, 0.42, 7.17], [2.02, 1.44, 7.31], [0.0, 4.73, 8.25], [0.0, 1.11, 9.29], [2.02, 2.29, 9.57], [2.02, 6.12, 10.94], [2.02, 0.57, 11.24], [0.0, 3.64, 12.26], [2.02, 6.71, 13.23], [2.02, 1.08, 13.58], [2.02, 4.99, 14.81], [0.0, 6.1, 15.16], [-0.0, 2.43, 16.12], [2.02, 5.5, 17.09], [-0.0, 6.61, 17.43], [2.02, 3.78, 18.67], [0.0, 4.89, 19.01], [-0.0, 1.21, 19.98], [2.03, 4.28, 21.0], [0.0, 5.46, 21.33], [2.03, 2.56, 22.61], [0.0, 3.74, 22.99], [0.0, 0.09, 23.9], [2.03, 3.13, 24.99], [0.01, 4.59, 25.21], [0.02, 4.14, 37.63], [2.04, 5.98, 37.37], [2.04, 1.08, 37.12], [2.04, 3.55, 35.83], [2.04, 6.01, 34.55], [2.04, 1.11, 34.29], [0.02, 2.95, 34.04], [0.02, 5.42, 32.76], [2.04, 1.14, 31.47], [0.02, 2.98, 31.22], [2.04, 4.82, 30.96], [0.02, 0.55, 29.68], [0.02, 3.01, 28.4], [2.04, 4.85, 28.14], [0.02, 6.7, 27.88], [2.04, 2.42, 26.6]], "relaxed_positions_A": [[0.0, 0.42, 7.17], [2.02, 1.44, 7.31], [0.0, 4.73, 8.25], [0.0, 1.11, 9.29], [2.02, 2.29, 9.57], [2.02, 6.12, 10.94], [2.02, 0.57, 11.24], [0.0, 3.64, 12.26], [2.02, 6.71, 13.23], [2.02, 1.08, 13.58], [2.02, 4.99, 14.81], [0.0, 6.1, 15.16], [0.0, 2.43, 16.12], [2.02, 5.5, 17.09], [0.0, 6.61, 17.43], [2.02, 3.78, 18.67], [0.0, 4.89, 19.01], [0.0, 1.21, 19.98], [2.02, 4.28, 20.95], [-0.0, 5.41, 21.29], [2.02, 2.56, 22.53], [-0.0, 3.68, 22.86], [0.0, 0.04, 23.9], [2.02, 3.13, 24.83], [-0.0, 4.3, 25.1], [-0.03, 3.67, 37.41], [1.99, 5.51, 37.15], [1.99, 0.61, 36.9], [1.99, 3.08, 35.61], [1.99, 5.54, 34.33], [1.99, 0.64, 34.08], [-0.03, 2.48, 33.82], [-0.03, 4.95, 32.54], [1.99, 0.68, 31.31], [-0.03, 2.52, 30.92], [1.99, 4.38, 30.82], [-0.03, 0.08, 29.51], [-0.02, 2.43, 27.97], [2.0, 4.32, 28.14], [-0.02, 6.15, 27.74], [2.0, 1.56, 26.07]], "largest_force_eV_per_A": 0.076}, "run_times": ["structure search with the learned potential PET-MAD and D3 (41 atoms): 112 s on 16 vCPUs (AMD EPYC).", "r²SCAN+rVV10 potentials and edges of a bulk crystal in our DFT code (5 atoms): 9 s on 16 vCPUs (Intel Xeon).", "HSE06 band edges of a bulk crystal in our DFT code (5 atoms): 28 s on 16 vCPUs (AMD EPYC).", "r²SCAN+rVV10 relaxation of a slab in our DFT code, 7 runs (16 to 41 atoms): 54 to 1,292 s each on 16 vCPUs (Intel Xeon).", "r²SCAN+rVV10 single point of a slab in our DFT code, 5 runs (16 to 41 atoms): 45 to 365 s each on 16 vCPUs (Intel Xeon)."]}